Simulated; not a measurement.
{"reaction": "TaHCp2 + CH3CH2I → TaH(C2H5)Cp2I", "what": "Oxidative addition in the gas: the metal inserts into the C–I bond of CH3CH2I.", "abbreviations": {"Cp": "cyclopentadienyl, C5H5"}, "about": "One reaction of two uncharged molecules in the gas. The first is a precursor for atomic layer or chemical vapour deposition, a fragment of one or the product of its earlier exchanges, and the other a co-reactant, etchant, by-product or radical that it may meet. Such reactions run where doses overlap, and are only analogues of those on a surface. The reaction was listed by rule, so the same pair may react faster in another way, and its molecules may never have been made. Each is taken as a monomer, though some, such as BH3 and many of Al's, dimerise. Formulas show which atoms are joined, and no multiple bonds.", "method": {"program": "PySCF 2.15.1, in Gaussian basis sets with density fitting. Elements beyond Kr have scalar-relativistic core potentials, and lighter ones no relativity.", "search": "The learned potential OrbMol-v2 searched each molecule's shapes, conformers and spins. It sought the path from random guesses with the bonds half made, and by drawing the free molecules together, and followed each saddle down on both sides. Isomers of one complex are taken to interconvert freely.", "structures": "The lowest few forms of each molecule and the lowest path's saddles were relaxed in ωB97X-D3(BJ), in def2-TZVP with def2-SVP on C and H. So were that path's intermediates, and the reactants' complex and the deepest one where the potential binds them by over 34 kJ/mol, in one whole spin. That functional also gave the harmonic vibrations (by finite differences), the dipoles, the Mayer bond orders and the Hirshfeld charges, whose free atoms are spherical, spin-restricted Hartree–Fock ones.", "energies": "Single points on those structures in def2-TZVPD, with no counterpoise correction. ωB97M-V is the main method, and each molecule has the spin that is lowest in it. Open shells are unrestricted, and so is a singlet saddle, pair's complex or molecule with a partly filled d shell, where ωB97X-D3(BJ) finds that lower. Those states were tested for stability only in that functional, from which the others start. The d⁰ molecules of Cr, Ru and Os were tested too, unless a doubt says otherwise, but are taken as open shells only where all four functionals prefer that by 8 kJ/mol or more, since exact exchange favours it. Other singlet molecules are restricted and untested. r²SCAN has no exact exchange, and usually puts barriers too low. Spin–orbit coupling is left out, but for the levels of free O, OH and halogen atoms, which are from separate first-order PBE0 runs in our DFT code.", "thermal_terms": "Ideal gases at 1 bar, of rigid rotors with unscaled harmonic vibrations, each in one conformer. The entropy of modes under about 100 cm⁻¹ is damped by Grimme's formula. All the methods share these terms."}, "known_errors": ["Against measurements on small molecules, ωB97M-V missed three of our five marks. Its reaction enthalpies are off by 7 kJ/mol on average (8%) in 27 cases with no transition metal, which passed, and by 20 (24%) in 14 with one, which missed. Its 16 rates of abstraction are off threefold on average, which passed. Its 12 other rates are off twentyfold, and their changes between like cases by 106%, which missed. The worst are its only two of transition metals: Ti(NMe2)4 with NH3 is ten million times too slow, for no known reason, and Fe(CO)4 with H2, which changes spin, 20,000 times too fast. Its 20 activation energies are off by 7 kJ/mol (42%), which missed. In that order CCSD(T), which lacks that Ti case, is off by 6%, 16%, elevenfold, eightfold and 21%. Four more cases have no calculated rate. Nearly all the rates are of silanes and germanes, and none is of Mo, W, Ru, Rh or Ir, nor of an exchange between centres, a silylation, an addition to an oxo or a transfer of O.", "In 47 random cases with a rate, most of them small, a separate search from other random starts gave one over ten times higher in 1 (2%), by 300,000 times, and over ten times lower in 2.", "DFT refines only the potential's lowest saddle for a stage, unless that fails. "], "molecules": {"TaHCp2": {"spin": "triplet", "other_spins_over_it_kJ_mol": {"singlet, as one determinant that mixes spins (⟨S²⟩ is 1.00 in ωB97M-V), so the pure spin's gap can be twice this": {"ωB97M-V": 24.5, "PW6B95-D3(BJ)": 23.0, "PBE0-D3(BJ)": 22.8, "r²SCAN-D4": 19.1}}, "charges_e": ["Ta +0.24"], "dipole_D": 1.9, "symmetry_number": 2}, "CH3CH2I": {"spin": "singlet", "reacting_bonds": ["C–I 2.13 Å, order 1.03"], "charges_e": ["C -0.08"], "dipole_D": 1.91, "symmetry_number": 1}, "TaH(C2H5)Cp2I": {"spin": "singlet", "reacting_bonds": ["Ta–C 2.29 Å, order 0.95", "Ta–I 2.84 Å, order 0.92"], "charges_e": ["Ta +0.38"], "dipole_D": 6.52, "symmetry_number": 1}}, "the_parted_bond_in_the_product": "C–I 3.13 Å, order 0.00", "reaction_enthalpy_at_298_K_kJ_mol": {"ωB97M-V": -190.6, "PW6B95-D3(BJ)": -207.0, "PBE0-D3(BJ)": -191.2, "r²SCAN-D4": -184.6, "range": "22.4 kJ/mol, 12% of their mean size", "signs": "agree"}, "of_which_zero_point_kJ_mol": 15.1, "reaction_entropy_at_298_K_J_mol_K": -207.0, "ωB97M-V_reaction_free_energy_at_1_bar_kJ_mol": {"100 °C": -113.2, "200 °C": -92.3, "300 °C": -71.5, "400 °C": -50.9}, "doubts": ["A single product has to lose its energy in collisions, so at a reactor's low pressure the rate can be far lower, or the product may fall apart in another way.", "An open 5d shell has strong spin–orbit coupling, which is left out, and can move these energies by tens of kJ/mol.", "Only side-on paths were sought, and none by attack on the carbon's back or by radicals.", "Some of these results are doubtful; see the notes after them."], "notes_on_the_results": {"doubts": ["DFT didn't confirm the potential's lowest saddle for a stage of the singlet path, so the one given is from its next, which was up to 39 kJ/mol higher.", "The rate is the singlet path's, which the reactants in their lowest spins can reach only by a change of spin. That crossing wasn't calculated, and can make it far slower.", "The triplet path has no rate, and may lie lower, so the real rate may be far higher than the one given."]}, "run_times": ["search over shapes, conformers and spins, with the learned potential OrbMol-v2, 2 runs (8 to 22 atoms): 19 to 265 s each on 4 vCPUs (AMD EPYC).", "ωB97X-D3(BJ) relaxations and vibrations, and single points in four functionals, in PySCF (22 atoms): 4,456 s on 8 vCPUs (AMD EPYC).", "ωB97X-D3(BJ) relaxations and vibrations, and single points in four functionals, in PySCF (8 atoms): 100 s on 4 vCPUs (AMD EPYC).", "search over shapes, conformers and spins, with the learned potential OrbMol-v2 (30 atoms): 288 s on 16 vCPUs (AMD EPYC).", "ωB97X-D3(BJ) relaxations and vibrations, and single points in four functionals, in PySCF (30 atoms): 5,749 s on 16 vCPUs (AMD EPYC).", "search for a reaction's path, with the learned potential OrbMol-v2, 4 runs (30 atoms): 1,246 to 3,261 s each on 16 vCPUs (AMD EPYC, Intel Xeon).", "ωB97X-D3(BJ) saddle search and vibrations, and single points in four functionals, in PySCF (30 atoms): 31,759 s on 16 vCPUs (AMD EPYC).", "ωB97X-D3(BJ) relaxation of a complex, its vibrations, and single points in four functionals, in PySCF (30 atoms): 9,669 s on 16 vCPUs (AMD EPYC)."]}